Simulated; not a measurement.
{"formula": "LaGdO3", "space_group": "Pnma", "property": "effective masses", "method": {"name": "r²SCAN without spin–orbit coupling or phonons, as the bare bands' conductivity masses, averaged over each edge's carriers at 300 K", "program": "The DFT code and BoltzTraP2 26.3.1", "known_error": "We have no test on magnets or on bands as narrow as its electrons' and holes', whose masses depend strongly on the functional, and whose real carriers often hop as small polarons."}, "notes": ["A carrier's mass is the harmonic mean over directions.", "The distance to the next band is the least at one k-point, among the states within 0.1 eV of the edge.", "Spin–orbit coupling on its heavy atoms can change the masses markedly.", "The moments are held in their order, which a real crystal may have lost at 300 K. Another order, even of nearly the same energy, can halve or double a heavy mass.", "Coordinates of k are in the reciprocal axes of the conventional cell.", "The remaining notes are on the crystal's structure and ground state.", "The gap in r²SCAN is typically 20 to 30% too narrow, by our tests.", "r²SCAN can choose the wrong magnetic order, or give one to a crystal that really has none."], "caution": "Some of these results are doubtful; see the notes after them.", "structure": {"cell": {"a": 6.151, "b": 8.641, "c": 5.938}, "sites": [["La", "4c", 0.0491, 0.25, 0.484], ["Gd", "4a", 0, 0, 0], ["O", "4c", 0.4336, 0.25, 0.6365], ["O", "8d", 0.1914, 0.5727, 0.6894]], "relaxed_in": "r²SCAN", "starting_structure": "a guess, made by putting other elements into another crystal's structure, and relaxing or resizing it with learned potentials"}, "values": {"electron_mass_mₑ": 6.9, "electron_masses_by_direction_mₑ": {"along a": 5.3, "along b": 6.7, "along c": 11}, "electron_density_of_states_mass_mₑ": 10, "effective_density_of_conduction_states_at_300_K_per_cm3": 8.2e+20, "conduction_bottom_at": "near k = (0, 0, 0.28)", "distance_to_the_next_conduction_band_of_its_spin_eV": 0.0, "hole_mass_mₑ": 3.7, "hole_masses_by_direction_mₑ": {"along a": 3.0, "along c": 3.4, "along b": 5.8}, "hole_density_of_states_mass_mₑ": 3.9, "effective_density_of_valence_states_at_300_K_per_cm3": 1.9e+20, "valence_top_at": "Γ", "distance_to_the_next_valence_band_of_its_spin_eV": 0.0}, "ground_state": {"method": "r²SCAN", "program": "dft", "energy_above_hull_meV_per_atom": 36, "magnetic_order": "antiferromagnetic", "kind_of_order_is_decided_in_this_method": false}, "notes_on_the_results": {"notes": ["HSE06 puts the conduction bottom at Γ, so the electrons' masses may differ from these.", "The conduction bottom may be gadolinium's empty 4f level, as it chiefly was in 13 of the 29 crystals with Gd and a gap over 4 eV whose edges we analysed. The electrons' masses then depend strongly on where that level falls, and in one repeat a second code's was nearly three times as heavy.", "The remaining notes are on the crystal's structure and ground state.", "Another structure of this formula, one built by analogy with a form of GdErO₃, in space group C2, lies 19 meV per atom below the crystal.", "The magnetic order is undecided, since the lowest states are too close to rank with confidence.", "The gap depends on the order: in r²SCAN and on the same k-points, another state, with a net moment of 3.5 μB per formula unit, has a gap that is 0.27 eV narrower."]}, "run_times": {"this_property": ["r²SCAN single point with band energies, 7 runs (20 atoms, 144 k-points, spin-polarised): from 16 s (bands at 1 k-point) to 77 s (bands at 320 k-points) on 16 vCPUs, summing to 5.4 min.", "BoltzTraP2, band interpolation and Boltzmann transport (20 atoms, 38 bands, 589 irreducible k-points): 35 s on 4 vCPUs (AMD EPYC).", "Together these used 88 vCPU-minutes."]}}